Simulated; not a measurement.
{"formula": "Zr3Mn2Al6", "space_group": "Pmmn", "property": "orbital make-up of the electronic states", "method": {"name": "r²SCAN, with Löwdin's projections of the states", "program": "our DFT code", "known_error": "In our tests on 61 crystals, our DFT code and VASP agreed within 0.05 eV on a centre and 1 point on a share nine times in ten, but another choice of orbitals often changes a share by 10 to 60% of itself, and typically moves a centre by 0.1 eV, or by 0.3 for an early metal's d and 0.7 for a metal's p."}, "notes": ["Our DFT code projects the states on free atoms' orbitals, made orthogonal by Löwdin's method, and our own script averages over energy, so counts and shares are approximate.", "A shell's centre is the mean energy of the middle 80% of its filled states, over all its element's atoms, and its marks are the means around their 10% and 90% points. Its count includes its share of the bonds, so a formally empty shell has one too.", "Energies are from the Fermi level, and states are counted down to −12 eV, or −17 for Zr 4d and Al 3p. A shell may have gaps between its marks, so its centre is a mean and needn't be a level. Weight in a distant band can pull a mark far out, and the centre too.", "Densities of states are of both spins, and are converged to about 5%, except beside narrow peaks and in dips. Those at the Fermi level are averaged over about 0.1 eV, so beside a steep edge they take in its tail.", "The rest of the states lies in shells that aren't named, such as most elements' outer s, or in no orbital, as between the atoms. Most metals' empty p shells aren't projected on, so their neighbours' counts and shares take in part of that weight.", "The remaining notes are on the crystal's structure and ground state.", "r²SCAN can give a metal moments that are too large, or that the real one lacks, and can choose the wrong order."], "caution": "The crystal's structure or ground state is in some doubt; see the notes after the results.", "structure": {"origin_choice": 2, "cell": {"a": 5.464, "b": 8.877, "c": 7.862}, "sites": [["Zr", "2a", 0.25, 0.25, 0.2254], ["Zr", "4e", 0.25, 0.5322, 0.646], ["Mn", "4c", 0, 0, 0], ["Al", "2a", 0.25, 0.25, 0.8633], ["Al", "2b", 0.25, 0.75, 0.9392], ["Al", "4e", 0.25, 0.569, 0.2634], ["Al", "4f", 0.0104, 0.25, 0.546]], "relaxed_in": "r²SCAN", "starting_structure": "a guess, made by putting other elements into another crystal's structure, and relaxing or resizing it with learned potentials"}, "values": {"filled_shells": {"Zr 4d": {"electrons_per_atom": 3.2, "centre_eV": -1.82, "lower_mark_eV": -4.7, "upper_mark_eV": -0.4}, "Mn 3d": {"electrons_per_atom": 5.7, "centre_eV": -2.7, "lower_mark_eV": -4.1, "upper_mark_eV": -0.8}, "Al 3p": {"electrons_per_atom": 2.3, "centre_eV": -3.04, "lower_mark_eV": -6.9, "upper_mark_eV": -0.9}}, "states_at_the_fermi_level_per_eV_per_atom": 0.58, "mean_states_per_eV_per_atom_in_ranges_from_the_fermi_level": {"−1.5 to 0 eV": 0.65, "−0.3 to 0 eV": 0.52, "0 to 0.3 eV": 0.49, "0 to 1.5 eV": 0.55}, "shares_at_the_fermi_level_percent": {"Zr 4d": 46, "Mn 3d": 29, "Al 3p": 19, "the rest": 7}, "states_at_the_fermi_level_per_eV_per_atom_of_its_element": {"Zr 4d": 0.97, "Mn 3d": 0.92, "Al 3p": 0.2}}, "ground_state": {"method": "r²SCAN", "program": "our DFT code", "energy_above_hull_meV_per_atom": 58, "magnetic_order": "antiferromagnetic"}, "notes_on_the_results": {"notes": ["Within 1.5 eV of the Fermi level the density of states, per eV and atom and averaged over about 0.1 eV, is highest (0.84) at the lower end of that range. Within 1.5 eV of the Fermi level it is lowest (0.40) at +0.30 eV.", "The remaining notes are on the crystal's structure and ground state.", "A non-collinear magnetic order, of which none was calculated, is likely to be lower.", "In its magnetic order, a distortion shifts atoms by up to 0.04 Å, which is averaged out in the structure that is given."]}, "run_times": {"this_property": ["Our DFT code, r²SCAN single point with density of states (44 atoms, 80 k-points, 432-point k-mesh for the density of states, spin-polarised): 20 min on 16 vCPUs (Intel Xeon)."]}}